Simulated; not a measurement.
{"material": "P2₁3 RuSi(100) on Pa-3 MgSe₂(100)", "family": "junctions of semiconductors and insulators", "design": {"substrate": "MgSe2", "film": "RuSi", "fit": 1}, "method": "One abrupt interface between two stoichiometric slabs in vacuum, at 0 K, with the film strained to the substrate. Indices are on the axes of each space group's standard setting. Each crystal was relaxed beforehand in r²SCAN+rVV10 in VASP. The learned potential PET-MAD ranked its faces and endings, and with D3 chose the arrangement, and but for magnetic metals and some other magnets set the film's thinning and inner displacements and each slab's far face, which DFT holds as they are. r²SCAN+rVV10 in our DFT code (PAW, 480 eV, dipole correction) relaxed up to 6 Å on each side of the interface, and the same atoms of each slab alone, for up to three pairs of endings. The values are those of the pair with the highest work of separation less the cost of its two cuts, which is the potential's less what the bare slabs gain in DFT. Band edges are those of the unstrained bulk crystals in HSE06, plus any spin–orbit shift from r²SCAN in VASP, lined up by the atoms' potentials in each slab's middle, and followed to the interface along any field there.", "check_against_measurements": {"summary": "The valence offsets were compared with published measurements on 103 pairs, whatever face was measured, and the conduction offsets on 40, many of them derived from measured gaps. They were 0.91 and 0.93 eV off (root mean square). Half of the valence offsets were within 0.38 eV, but 19 missed by over 1 eV, and the worst by 3.9 eV. Sorted afterwards, those with a face that is said to be made neutral by a partly filled plane, or with a warning of a field, did no better than predicting no change, and those with a gap of over 6 eV were about 1.2 eV off. The work and the dipole are unchecked. About a fifth of the library was added after this comparison: most of its magnets, ordered alloys and semimetals, every crystal of over 24 atoms, and those with Pr, Nd or a noble gas.", "properties": {"valence offset": {"bar": "missed, with a mean error in a change of 0.92 eV, against a bar of 0.35 and 1.76 for predicting no change", "least_change_taken_as_resolved": "0.95 eV"}, "conduction offset": {"bar": "missed, with a mean error in a change of 0.70 eV, against a bar of 0.35 and 1.42 for predicting no change", "least_change_taken_as_resolved": "0.95 eV"}}}, "warnings": ["Nothing tests how far the two crystals would react in time, or whether this interface could be grown. Other faces, endings or oxygen contents can give very different values."], "caution": "Some of these results are doubtful; see the notes after them.", "substrate": {"formula": "MgSe2", "space_group": "Pa-3", "lattice_lengths_A": [6.441, 6.441, 6.441], "face": "(100)", "cells_in_the_ending": 1, "outer_planes_before_relaxing": "Se₂, Mg₂ at 0.7 Å, Se₂ at 1.4 Å", "on_the_relaxed_bare_face": "each element's outermost atom lies at a depth of 0.0 Å for Se and 0.9 Å for Mg", "hse06_gap_eV": 2.67, "r2scan_rvv10_gap_without_spin_orbit_coupling_eV": 2.09, "spin_orbit_coupling_included": true, "bare_ionisation_energy_eV": 5.95, "bare_electron_affinity_eV": 3.29}, "film": {"formula": "RuSi", "space_group": "P2_13", "lattice_lengths_A": [4.701, 4.701, 4.701], "face": "(100)", "cells_in_the_ending": 1, "outer_planes_before_relaxing": "RuSi, RuSi at 1.1 Å, RuSi at 2.4 Å", "on_the_relaxed_bare_face": "each element's outermost atom lies at a depth of 0.0 Å for Ru and 0.1 Å for Si", "note": "The lattice lengths are the unstrained crystal's, and the bare levels the strained film's.", "hse06_gap_eV": 0.7, "r2scan_rvv10_gap_without_spin_orbit_coupling_eV": 0.3, "spin_orbit_coupling_included": true, "bare_ionisation_energy_eV": 4.92, "bare_electron_affinity_eV": 4.22}, "fit": "2 cells of RuSi(100) on 1 of MgSe₂(100), with [01-1] along [010], in 41.5 Å² and 116 atoms; the film is strained by −3.1% and −3.1% in the plane and +4.5% along its normal", "values": {"valence_offset_eV": 1.09, "conduction_offset_eV": -0.88, "work_of_separation_J_per_m2": 1.57, "shortest_distance_across_A": 2.4, "interface_dipole_eV": 0.06, "alignment": "straddling (type I), with the lower conduction edge in RuSi and the higher valence edge in RuSi"}, "standard_errors": {}, "definitions": {"valence_offset_eV": "The film's valence edge less the substrate's.", "conduction_offset_eV": "The film's conduction edge less the substrate's.", "work_of_separation_J_per_m2": "The energy to part the interface into two relaxed slabs, with the film still strained.", "shortest_distance_across_A": "The shortest distance between an atom of the substrate and one of the film.", "interface_dipole_eV": "How far joining raises the film's levels against the substrate's, from where a common vacuum level puts them."}, "search": ["the learned potential PET-MAD, with D3's dispersion, relaxed 32 placings, and has a work of separation of 1.76 J/m² for this one", "MgSe₂ ends, before relaxing and in one cell of its face, in Se₂, Mg₂ at 0.7 Å, Se₂ at 1.4 Å", "RuSi ends, before relaxing and in one cell of its face, in RuSi, RuSi at 1.1 Å, RuSi at 2.4 Å", "RuSi is chiral, and the search may have laid it in either hand"], "other_endings": [], "bonding": "shortest distance across 2.40 Å (Si–Se, the film's atom first); contacts within 1.17 times their covalent radii and 0.7 Å of both atoms' shortest: Si–Se 4.8 per nm² at 2.40–2.54 Å, Ru–Se 16.9 per nm² at 2.60–2.68 Å", "structure": {"cell_A": [[6.441, 0.0, 0.0], [0.0, 6.441, 0.0], [0.0, 0.0, 56.0]], "symbols": "Se Se Mg Mg Se Se Se Se Mg Mg Se Se Se Se Mg Mg Se Se Se Se Mg Mg Se Se Se Se Mg Mg Se Se Se Se Mg Mg Se Se Ru Si Si Ru Ru Si Si Ru Ru Si Si Ru Ru Si Si Ru Ru Si Si Ru Ru Si Si Ru Ru Si Si Ru Ru Si Si Ru Ru Si Si Ru Ru Si Si Ru Ru Si Si Ru Ru Si Si Ru Ru Si Si Ru Ru Si Si Ru Ru Si Si Ru Ru Si Si Ru Ru Si Si Ru Ru Si Si Ru Ru Si Si Ru Ru Si Si Ru", "substrate_atoms": 36, "positions_from_the_learned_potential_A": [[3.93, 4.03, 6.98], [5.73, 0.81, 6.98], [6.32, 3.25, 7.91], [3.34, 0.03, 7.91], [2.53, 2.61, 8.3], [0.69, 5.83, 8.3], [3.93, 5.73, 10.33], [5.73, 2.51, 10.33], [0.03, 6.42, 10.93], [3.18, 3.2, 10.92], [2.53, 0.69, 11.65], [0.69, 3.91, 11.65], [3.91, 3.91, 13.5], [5.76, 0.69, 13.5], [0.0, 3.22, 14.19], [3.22, 0.0, 14.19], [2.53, 2.53, 14.87], [0.69, 5.76, 14.87], [3.91, 5.76, 16.72], [5.76, 2.53, 16.72], [0.0, 0.0, 17.41], [3.22, 3.22, 17.41], [2.53, 0.69, 18.09], [0.69, 3.91, 18.09], [3.92, 3.91, 19.94], [5.75, 0.7, 19.92], [6.42, 3.22, 20.66], [3.25, 0.02, 20.63], [2.49, 2.54, 21.26], [0.75, 5.75, 21.22], [3.94, 5.8, 23.31], [5.82, 2.59, 23.28], [6.28, 0.2, 23.46], [3.49, 3.4, 23.49], [2.33, 1.56, 24.9], [1.16, 4.74, 24.63], [4.08, 3.22, 49.02], [3.04, 1.04, 48.98], [5.72, 1.69, 48.24], [1.44, 2.65, 48.06], [3.79, 1.72, 46.72], [1.47, 0.69, 46.67], [2.07, 3.31, 45.81], [3.11, 5.66, 45.65], [3.94, 3.27, 44.36], [3.05, 1.08, 44.16], [5.68, 1.68, 43.41], [1.42, 2.56, 43.2], [3.83, 1.75, 41.91], [1.49, 0.71, 41.7], [2.09, 3.33, 40.95], [3.12, 5.67, 40.75], [3.93, 3.27, 39.46], [3.05, 1.08, 39.25], [5.68, 1.68, 38.5], [1.42, 2.56, 38.29], [3.83, 1.75, 37.0], [1.49, 0.71, 36.79], [2.09, 3.33, 36.04], [3.12, 5.67, 35.83], [3.93, 3.27, 34.55], [3.05, 1.08, 34.34], [5.68, 1.68, 33.59], [1.42, 2.56, 33.38], [3.83, 1.75, 32.09], [1.49, 0.71, 31.88], [2.09, 3.33, 31.15], [3.13, 5.68, 30.94], [3.93, 3.24, 29.64], [3.07, 1.07, 29.42], [5.64, 1.68, 28.7], [1.4, 2.59, 28.52], [3.82, 1.78, 27.14], [1.43, 0.72, 27.18], [2.36, 3.49, 26.54], [3.19, 5.63, 25.82], [0.86, 0.0, 49.02], [6.26, 4.26, 48.98], [2.5, 4.91, 48.24], [4.66, 5.87, 48.06], [0.57, 4.94, 46.72], [4.69, 3.91, 46.67], [5.29, 0.09, 45.81], [6.33, 2.44, 45.65], [0.72, 0.05, 44.36], [6.27, 4.3, 44.16], [2.46, 4.9, 43.41], [4.64, 5.78, 43.2], [0.61, 4.97, 41.91], [4.71, 3.93, 41.7], [5.31, 0.11, 40.95], [6.34, 2.45, 40.75], [0.71, 0.05, 39.46], [6.27, 4.3, 39.25], [2.46, 4.9, 38.5], [4.64, 5.78, 38.29], [0.61, 4.97, 37.0], [4.71, 3.93, 36.79], [5.31, 0.11, 36.04], [6.34, 2.45, 35.83], [0.71, 0.05, 34.55], [6.27, 4.3, 34.34], [2.46, 4.9, 33.59], [4.64, 5.78, 33.38], [0.61, 4.97, 32.09], [4.71, 3.93, 31.88], [5.32, 0.12, 31.16], [6.34, 2.44, 30.95], [0.69, 0.02, 29.61], [6.21, 4.29, 29.41], [2.42, 4.9, 28.79], [4.61, 5.75, 28.4], [0.62, 5.02, 27.1], [4.79, 3.96, 26.77], [5.44, 0.22, 26.3], [0.06, 2.34, 25.86]], "relaxed_positions_A": [[3.93, 4.03, 6.98], [5.73, 0.81, 6.98], [6.32, 3.25, 7.91], [3.34, 0.03, 7.91], [2.53, 2.61, 8.3], [0.69, 5.83, 8.3], [3.93, 5.73, 10.33], [5.73, 2.51, 10.33], [0.03, 6.42, 10.93], [3.18, 3.2, 10.92], [2.53, 0.69, 11.65], [0.69, 3.91, 11.65], [3.91, 3.91, 13.5], [5.76, 0.69, 13.5], [0.0, 3.22, 14.19], [3.22, 0.0, 14.19], [2.53, 2.53, 14.87], [0.69, 5.76, 14.87], [3.91, 5.76, 16.72], [5.76, 2.53, 16.72], [0.0, 0.0, 17.41], [3.22, 3.22, 17.41], [2.53, 0.69, 18.09], [0.69, 3.91, 18.09], [3.92, 3.91, 19.94], [5.76, 0.69, 19.94], [6.4, 3.21, 20.7], [3.29, -0.01, 20.71], [2.49, 2.52, 21.24], [0.76, 5.72, 21.2], [3.99, 5.71, 23.38], [5.74, 2.57, 23.33], [6.33, 0.16, 23.45], [3.37, 3.27, 23.56], [1.97, 1.32, 24.63], [1.23, 4.61, 24.72], [4.11, 3.37, 49.09], [3.06, 1.18, 49.05], [5.75, 1.83, 48.31], [1.46, 2.8, 48.13], [3.82, 1.86, 46.79], [1.5, 0.84, 46.73], [2.09, 3.46, 45.88], [3.13, 5.8, 45.72], [3.96, 3.42, 44.42], [3.08, 1.23, 44.23], [5.7, 1.83, 43.48], [1.45, 2.7, 43.27], [3.86, 1.89, 41.98], [1.51, 0.85, 41.77], [2.11, 3.48, 41.02], [3.15, 5.82, 40.81], [3.96, 3.41, 39.53], [3.08, 1.22, 39.32], [5.7, 1.83, 38.57], [1.45, 2.7, 38.36], [3.86, 1.89, 37.07], [1.51, 0.85, 36.86], [2.11, 3.48, 36.11], [3.15, 5.82, 35.9], [3.96, 3.41, 34.61], [3.08, 1.22, 34.41], [5.7, 1.83, 33.66], [1.45, 2.7, 33.45], [3.86, 1.89, 32.16], [1.51, 0.85, 31.95], [2.1, 3.48, 31.22], [3.14, 5.83, 31.0], [3.95, 3.42, 29.73], [3.1, 1.24, 29.51], [5.68, 1.82, 28.79], [1.44, 2.71, 28.58], [3.87, 1.98, 27.27], [1.52, 0.89, 27.09], [2.34, 3.61, 26.6], [3.21, 5.88, 25.93], [0.89, 0.15, 49.09], [6.28, 4.4, 49.05], [2.53, 5.06, 48.31], [4.68, 6.02, 48.13], [0.6, 5.09, 46.79], [4.72, 4.06, 46.73], [5.31, 0.24, 45.88], [6.35, 2.58, 45.72], [0.74, 0.2, 44.42], [6.3, 4.45, 44.23], [2.48, 5.05, 43.48], [4.67, 5.92, 43.27], [0.64, 5.11, 41.98], [4.73, 4.07, 41.77], [5.33, 0.26, 41.02], [6.37, 2.6, 40.81], [0.74, 0.19, 39.53], [6.3, 4.44, 39.32], [2.48, 5.05, 38.57], [4.67, 5.92, 38.36], [0.64, 5.11, 37.07], [4.73, 4.07, 36.86], [5.33, 0.26, 36.11], [6.37, 2.6, 35.9], [0.74, 0.19, 34.61], [6.3, 4.44, 34.41], [2.48, 5.05, 33.66], [4.67, 5.92, 33.45], [0.64, 5.11, 32.16], [4.73, 4.07, 31.95], [5.32, 0.26, 31.21], [6.36, 2.61, 31.0], [0.73, 0.19, 29.71], [6.28, 4.45, 29.49], [2.45, 5.06, 28.81], [4.65, 5.91, 28.54], [0.6, 5.2, 27.23], [4.78, 4.14, 26.83], [5.42, 0.4, 26.41], [0.06, 2.59, 25.9]], "largest_force_eV_per_A": 0.055}, "notes_on_the_results": {"warnings": ["Alone, the slab of RuSi has states deep in its gap, as a face that isn't fully reconstructed does. Its bare levels, the dipole and the work may therefore be far from a real surface's, and so may the line-up where the crystals hardly bond.", "The joined cell has next to no gap in r²SCAN, so the offsets depend on how the states there are filled."]}, "run_times": ["structure search with the learned potential PET-MAD and D3 (116 atoms): 282 s on 16 vCPUs (AMD EPYC).", "r²SCAN+rVV10 potentials and edges of a bulk crystal in our DFT code, 2 runs (8 to 12 atoms): 6 to 12 s each on 16 vCPUs (AMD EPYC, Intel Xeon).", "HSE06 band edges of a bulk crystal in our DFT code, 2 runs (8 to 12 atoms): 9 to 14 s each on 16 vCPUs (AMD EPYC).", "r²SCAN+rVV10 relaxation of a slab in our DFT code, 3 runs (36 to 116 atoms): 51 to 3,582 s each on 16 vCPUs (Intel Xeon).", "r²SCAN+rVV10 single point of a slab in our DFT code, 3 runs (36 to 116 atoms): 126 to 382 s each on 16 vCPUs (Intel Xeon)."]}